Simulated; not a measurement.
{"title": "A radical breaks one of a surface atom's bonds (the etchant: H; the surface: Si(111), with one Br on each top Si atom; the site: 1; the bond: to *Si (a back bond); the atom's end groups: Br₂; the atom's bonds to the solid: 2; the atom that the radical attacks: the reacting one; the earlier steps: 1 × Br₂)", "sort": "a radical breaks one of a surface atom's bonds", "series": [{"series": "A radical breaks one of a surface atom's bonds (the surface: Si(111), with one Br on each top Si atom; the site: 1; the bond: to *Si (a back bond); the atom's end groups: Br₂; the atom's bonds to the solid: 2; the atom that the radical attacks: the reacting one; the earlier steps: 1 × Br₂)", "what_changes": "the etchant", "here": "H"}, {"series": "A radical breaks one of a surface atom's bonds (the etchant: H; the atom's end groups: Br₂; the atom's bonds to the solid: 2; the atom that the radical attacks: the reacting one; the earlier steps: 1 × Br₂; the kind of bond: one to the solid)", "what_changes": "the surface and its site", "here": "Si(111), with one Br on each top Si atom; site 1; (*Si)₂SiBr₂; bond to *Si (a back bond)"}, {"series": "A radical breaks one of a surface atom's bonds (the etchant: H; the surface: Si(111), with one Br on each top Si atom; the site: 1; the atom's end groups at first: Br; the atom that the radical attacks: the reacting one; the kind of bond: one to the solid; the earlier steps' gas: Br₂)", "what_changes": "the number of earlier steps on that atom", "here": "1, (*Si)₂SiBr₂, bond to *Si (a back bond)"}, {"series": "A radical breaks one of a surface atom's bonds (the etchant: H; the surface: Si(111), with one X on each top Si atom; the site: 1; the bond: to *Si (a back bond); the atom's end groups: X₂; the atom's bonds to the solid: 2; the atom that the radical attacks: the reacting one; the earlier steps: 1 × X₂)", "what_changes": "the halogen X", "here": "Br"}], "method": "The structures were to be converged with r²SCAN+rVV10 on a slab, in the DFT code, after any search for them with a learned potential.", "no_result": "The step wasn't searched, since the product of the earlier step (*Si)₃SiBr + Br₂(g) → (*Si)₂SiBr₂ + *SiBr rearranged as it relaxed. ", "run_times": ["r²SCAN+rVV10 relaxation, with the learned potential PET-MAD choosing the steps, 5 runs (72 to 74 atoms): 26 to 43 s each on 16 vCPUs (AMD EPYC).", "r²SCAN+rVV10 single point, with a search for lower electronic states, 5 runs (72 to 74 atoms): 44 to 65 s each on 16 vCPUs (AMD EPYC).", "search for the lowest product with the learned potential PET-MAD and D3(BJ), 2 runs (74 atoms): 204 to 229 s each on 16 vCPUs (AMD EPYC, Intel Xeon).", "r²SCAN+rVV10 relaxation of a molecule in the DFT code, with the learned potential PET-MAD choosing the steps (2 atoms): 9 s on 8 vCPUs (AMD EPYC).", "r²SCAN+rVV10 single point of a molecule in the DFT code, with a search for lower electronic states (2 atoms): 12 s on 8 vCPUs (AMD EPYC)."]}